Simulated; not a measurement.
{"title": "Ordered monolayers of R–PO(OH)₂ (R = dodecyl) on bare Mo(110)", "method": "Plane-wave PAW DFT in VASP 6.6.1, at 0 K with no vibrations. rev-vdW-DF2 relaxed the structures, and r²SCAN+rVV10, optB88-vdW and BEEF-vdW are single points on those. The three vdW-DFs use VASP's recommended PAW datasets at 500 eV, and r²SCAN+rVV10 harder ones at 600 eV. The single points have real-space projectors, a dipole correction and on a metal a finer mesh of k-points than the relaxations. Smearing is Gaussian, of 0.15 eV on a metal and otherwise 0.03, and energies are extrapolated to none. At each density, rigid molecules with extended chains were packed from random starts, the learned potential PET-MAD-S with D3 relaxed and varied the best of those, and DFT relaxed the lowest few. The free molecule is the lowest of up to four conformers, with its chain extended.", "known_errors": "This kind of calculation missed our marks against measured monolayers, each of which was compared at its measured density, or else at the one with the lowest energy per molecule. For 33 layers the change of work function was off by 0.5 to 0.6 eV (69 to 87%, by the functional), mostly too negative, which is about as poor as guessing one value. Only 8 of those were measured from a clean face, and there rev-vdW-DF2 was off by 0.4 eV (56%). The tilts of 22 were off by 23° (109%), mostly too large. The thicknesses of 13 were off by 18%, and the densities of 18 by 19%, both mostly too small. The energies are unchecked. A second, harder search of 55 random layers found a packing over 0.1 eV lower for 3 of them, by up to 0.3 eV (16%). It moved their changes of work function, which depend strongly on the packing, by about 0.14 eV (12%) on average, and by up to 1.6 eV. Finer k-points moved 16 layers' energies by at most 0.02 eV (0.3% on average). The layer is a perfect crystal with at most three molecules in its cell, on a flat face. So small a cell can space the heads unevenly, which overstates a layer's crowding. A real layer has disordered chains, domains and pinholes, and may rebuild the face, as thiolates do on Cu, Ag and Au by binding adatoms. The search started from the stated form of the head, with acidic protons free to move, so another form may be lower. No barrier to forming the layer, or to its falling apart, was calculated. The energies leave out the entropy that a gas loses on binding, and any solvent, so they don't by themselves say which density forms. ", "face": {"name": "bare Mo(110)", "made": "The slab was cut from the bulk crystal, with 4 atomic layers. The lowest 2 are held at the bulk's places. It keeps the lattice constants of r²SCAN+rVV10, and was relaxed again in each layer's own cell."}, "molecule": {"formula": "C₁₂H₂₇O₃P", "smiles": "OP(=O)(O)CCCCCCCCCCCC", "R": "dodecyl"}, "equation": "R–PO(OH)₂ → RPO₃* + H₂", "notation": "* marks what is on the face, and a negative energy is downhill from the clean face and the gas. A tilt is from the face's normal, and the thickness runs from the clean face's highest atom to each molecule's highest, both other than H, and is averaged over the cell's molecules. The change of work function is that of the vacuum level over the face, against that under the slab.", "layers": [{"molecules_per_nm²": 4.77, "area_per_molecule_Å²": 21.0, "molecules_in_the_cell": 1, "k_points": "9×10", "energy_of_the_equation_per_molecule_eV": {"rev-vdW-DF2": -4.11, "r²SCAN+rVV10": -4.31, "optB88-vdW": -4.66, "BEEF-vdW": -3.47}, "energy_per_area_in_rev-vdW-DF2_eV_per_nm²": -19.6, "work_function_of_the_clean_slab_eV": {"rev-vdW-DF2": 4.83, "r²SCAN+rVV10": 4.76, "optB88-vdW": 4.85, "BEEF-vdW": 4.79}, "tilt_of_each_tail_degrees": [34], "thickness_Å": 15.7, "gauche_bonds_within_the_cell's_tails": 0, "each_molecule's_bonds_to_the_face_Å": ["O–Mo 2.03, O–Mo 2.04, O–Mo 2.06"], "packings_relaxed_with_the_potential": 69, "DFT's_other_packings_above_it_eV_per_molecule": [0.3, 0.31]}, {"molecules_per_nm²": 4.09, "area_per_molecule_Å²": 24.5, "molecules_in_the_cell": 2, "k_points": "5×8", "energy_of_the_equation_per_molecule_eV": {"rev-vdW-DF2": -4.14, "r²SCAN+rVV10": -4.34, "optB88-vdW": -4.67, "BEEF-vdW": -3.56}, "energy_per_area_in_rev-vdW-DF2_eV_per_nm²": -16.9, "work_function_of_the_clean_slab_eV": {"rev-vdW-DF2": 4.84, "r²SCAN+rVV10": 4.77, "optB88-vdW": 4.85, "BEEF-vdW": 4.8}, "tilt_of_each_tail_degrees": [45, 44], "thickness_Å": 14.1, "gauche_bonds_within_the_cell's_tails": 0, "each_molecule's_bonds_to_the_face_Å": ["O–Mo 2.04, O–Mo 2.08, O–Mo 2.10", "O–Mo 2.13, O–Mo 2.18, O–Mo 2.18, O–Mo 2.31, O–Mo 2.41"], "packings_relaxed_with_the_potential": 78, "DFT's_other_packings_above_it_eV_per_molecule": [0.01, 0.02]}, {"molecules_per_nm²": 3.58, "area_per_molecule_Å²": 28.0, "molecules_in_the_cell": 1, "k_points": "8×8", "energy_of_the_equation_per_molecule_eV": {"rev-vdW-DF2": -4.26, "r²SCAN+rVV10": -4.47, "optB88-vdW": -4.77, "BEEF-vdW": -3.75}, "energy_per_area_in_rev-vdW-DF2_eV_per_nm²": -15.2, "work_function_of_the_clean_slab_eV": {"rev-vdW-DF2": 4.86, "r²SCAN+rVV10": 4.76, "optB88-vdW": 4.85, "BEEF-vdW": 4.79}, "tilt_of_each_tail_degrees": [50], "thickness_Å": 12.8, "gauche_bonds_within_the_cell's_tails": 0, "each_molecule's_bonds_to_the_face_Å": ["O–Mo 2.17, O–Mo 2.22, O–Mo 2.26, O–Mo 2.28, O–Mo 2.32"], "packings_relaxed_with_the_potential": 78, "DFT's_other_packings_above_it_eV_per_molecule": [0.02, 0.09]}], "between_the_densities": {"molecules_per_nm²_with_the_lowest_energy_per_molecule": {"rev-vdW-DF2": 3.58, "r²SCAN+rVV10": 3.58, "optB88-vdW": 3.58, "BEEF-vdW": 3.58}, "one_density_is_within_0.05_eV_of_the_lowest_in_every_method": true, "energy_of_each_added_molecule_eV": {"from 3.58 to 4.09 per nm²": {"rev-vdW-DF2": -3.3, "r²SCAN+rVV10": -3.4, "optB88-vdW": -4.0, "BEEF-vdW": -2.2}, "from 4.09 to 4.77 per nm²": {"rev-vdW-DF2": -3.9, "r²SCAN+rVV10": -4.2, "optB88-vdW": -4.6, "BEEF-vdW": -3.0}}, "note": "An added molecule's energy is a small difference between two layers, which magnifies their errors several times."}, "structure_of_one_layer": {"molecules_per_nm²": 4.77, "cell_Å": [[0.908, 5.134, 0.0], [-3.63, 2.567, 0.0], [0.0, 0.0, 42.0]], "atoms_Å": ["Mo -2.72 3.85 1.00 held", "Mo -1.82 5.13 3.22 held", "Mo -1.82 1.28 5.43", "Mo -0.91 2.58 7.66", "Mo 0.00 3.85 1.00 held", "Mo 0.00 0.00 3.22 held", "Mo -2.72 3.85 5.43", "Mo -1.80 5.12 7.63", "Mo -1.82 1.28 1.00 held", "Mo -0.91 2.57 3.22 held", "Mo 0.00 3.85 5.45", "Mo -0.01 0.00 7.65", "O 1.75 2.62 9.68", "P 0.55 3.46 10.17", "O 0.78 4.92 9.67", "O -0.75 2.76 9.68", "C 0.50 3.54 11.97", "C 1.66 4.34 12.58", "C 1.46 4.55 14.09", "C 2.56 5.39 14.74", "C 2.31 5.65 16.22", "C 3.40 6.50 16.89", "C 3.12 6.79 18.36", "C 4.21 7.64 19.03", "C 3.91 7.94 20.50", "C 5.00 8.78 21.18", "C 4.70 9.09 22.65", "C 5.79 9.93 23.31", "H -0.47 4.01 12.21", "H 0.46 2.51 12.35", "H 1.74 5.31 12.07", "H 2.62 3.82 12.39", "H 1.39 3.57 14.60", "H 0.49 5.05 14.25", "H 3.54 4.88 14.62", "H 2.66 6.35 14.21", "H 2.21 4.69 16.76", "H 1.33 6.16 16.34", "H 3.51 7.45 16.34", "H 4.38 5.98 16.79", "H 3.00 5.84 18.91", "H 2.15 7.31 18.45", "H 5.18 7.12 18.95", "H 4.33 8.59 18.48", "H 3.79 6.99 21.05", "H 2.94 8.47 20.58", "H 5.97 8.26 21.10", "H 5.13 9.73 20.62", "H 3.73 9.61 22.72", "H 4.58 8.14 23.20", "H 5.55 10.16 24.36", "H 6.76 9.41 23.30", "H 5.93 10.89 22.78"]}, "run_times": ["rev-vdW-DF2 relaxation of a molecule in VASP, with the learned potential PET-MAD-S choosing the steps, 4 runs (43 atoms): 391 to 605 s each on 32 vCPUs (AMD EPYC, Intel Xeon).", "single points of a molecule in VASP, in rev-vdW-DF2, optB88-vdW, BEEF-vdW (43 atoms): 412 s on 32 vCPUs (AMD EPYC).", "single points of a molecule in VASP, in r²SCAN+rVV10 (43 atoms): 683 s on 32 vCPUs (AMD EPYC).", "rev-vdW-DF2 relaxation of a molecule in VASP, with the learned potential PET-MAD-S choosing the steps (2 atoms): 160 s on 8 vCPUs (AMD EPYC).", "single points of a molecule in VASP, in rev-vdW-DF2, optB88-vdW, BEEF-vdW (2 atoms): 206 s on 8 vCPUs (AMD EPYC).", "single points of a molecule in VASP, in r²SCAN+rVV10 (2 atoms): 183 s on 8 vCPUs (AMD EPYC).", "search over packings with the learned potential PET-MAD-S and D3, 2 runs (53 to 57 atoms): 260 to 360 s each on 16 vCPUs (AMD EPYC).", "rev-vdW-DF2 relaxation in VASP, with the learned potential PET-MAD-S choosing the steps, 9 runs (53 to 110 atoms): 1,515 to 22,864 s each on 32 vCPUs (AMD EPYC, Intel Xeon).", "rev-vdW-DF2 relaxation in VASP, with the learned potential PET-MAD-S choosing the steps, 7 runs (12 to 28 atoms): 832 to 3,658 s each on 16 vCPUs (AMD EPYC, Intel Xeon).", "single points in VASP, in rev-vdW-DF2, optB88-vdW, BEEF-vdW, 4 runs (53 to 110 atoms): 1,691 to 4,101 s each on 32 vCPUs (AMD EPYC).", "single points in VASP, in r²SCAN+rVV10, 6 runs (12 to 110 atoms): 1,374 to 7,532 s each on 32 vCPUs (AMD EPYC, Intel Xeon).", "single points in VASP, in rev-vdW-DF2, with spin, 3 runs (53 to 110 atoms): 931 to 2,481 s each on 32 vCPUs (AMD EPYC, Intel Xeon).", "single points in VASP, in rev-vdW-DF2, optB88-vdW, BEEF-vdW, 4 runs (12 to 28 atoms): 2,645 to 5,576 s each on 16 vCPUs (AMD EPYC).", "search over packings with the learned potential PET-MAD-S and D3 (110 atoms): 991 s on 32 vCPUs (AMD EPYC)."]}